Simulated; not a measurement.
{"series": "Adsorption of pyridine on NHx-ended nitrides", "what_changes": "the nitride", "about": "These values are gathered from the members' own records, and the series may have further members that aren't given here. A pair of members is compared in the methods that have both. The methods disagree on it if two put it in opposite orders, each by more than any stated margin, and it's otherwise too close to tell if one is within that margin. Signs are counted likewise. A percentage is null where the mean size is within the margin. Agreement between methods doesn't show that they're right.", "quantities": [{"quantity": "adsorption energy, in eV", "methods_and_checks": ["Plane-wave PAW DFT, with one adsorbate in a periodic slab's cell. A learned potential proposed the poses, r²SCAN+rVV10 relaxed the best, and the other functionals took its lowest structure, which they relaxed again on metals and left as it was elsewhere, so another form may be lower in them. Each value is for the lowest structure found in which the adsorbate stays whole, counted from the clean slab and the free adsorbate, and is negative for binding. A member that reacted in every start, or in effect in its lowest structure, is missing. Reactions weren't searched for and no barrier was calculated, so a member with no remark on a lower product may be only metastable too. Members can also differ in their cell, as each one's coverage shows, and unlike surfaces in their slab's thickness and in how fully they're ended."], "members": [{"member": "AlN(0001), with NH₂ on three in four of the top Al atoms and NH₃ on the rest", "note": "1.0 per nm²; no bond to the surface; its class is unchecked against measurements", "r²SCAN+rVV10": -0.53, "rev-vdW-DF2": -0.44, "RPBE-D3": -0.53, "HSE06-D3": -0.52, "ωB97M-V": -0.6}, {"member": "β-Si₃N₄(0001) with 6.0 NH₂ and 6.0 NH per nm²", "note": "0.7 per nm²; no bond to the surface; its class is unchecked against measurements", "r²SCAN+rVV10": -0.42, "rev-vdW-DF2": -0.35, "RPBE-D3": -0.43, "HSE06-D3": -0.45, "ωB97M-V": -0.46}, {"member": "TiN(111), with a full layer of NH in the places of the next N", "note": "1.1 per nm²; no bond to the surface; its class is unchecked against measurements", "r²SCAN+rVV10": -0.47, "rev-vdW-DF2": -0.41, "vdW-DF2": -0.43}, {"member": "GaN(0001), with NH₂ on three in four of the top Ga atoms and NH₃ on the rest", "note": "1.0 per nm²; no bond to the surface; its class is unchecked against measurements", "r²SCAN+rVV10": -0.53, "rev-vdW-DF2": -0.43, "RPBE-D3": -0.47, "HSE06-D3": -0.52, "ωB97M-V": -0.57}, {"member": "θ-TaN(0001), with a full layer of NH in the places of the next N", "note": "1.1 per nm²; no bond to the surface; its class is unchecked against measurements", "r²SCAN+rVV10": -0.49, "rev-vdW-DF2": -0.42, "vdW-DF2": -0.44}], "agreement": {"margin": 0.05, "all methods": {"on_each_member's_sign": {"agree": 5, "disagree": 0}, "on_each_pair's_order": {"agree": 2, "disagree": 0, "too_close_to_tell": 8}}, "rev-vdW-DF2 against r²SCAN+rVV10": {"on_each_member's_sign": {"agree": 5, "disagree": 0}, "on_each_pair's_order": {"agree": 3, "disagree": 0, "too_close_to_tell": 7}, "mean_difference": 0.078, "mean_absolute_difference_as_percent_of_the_mean_size": 16.0, "mean_absolute_difference_in_changes_between_members_as_percent_of_their_mean_size": 35.7}, "RPBE-D3 against r²SCAN+rVV10": {"on_each_member's_sign": {"agree": 3, "disagree": 0}, "on_each_pair's_order": {"agree": 1, "disagree": 0, "too_close_to_tell": 2}, "mean_difference": 0.0167, "mean_absolute_difference_as_percent_of_the_mean_size": 4.7, "mean_absolute_difference_in_changes_between_members_as_percent_of_their_mean_size": 63.6}, "HSE06-D3 against r²SCAN+rVV10": {"on_each_member's_sign": {"agree": 3, "disagree": 0}, "on_each_pair's_order": {"agree": 2, "disagree": 0, "too_close_to_tell": 1}, "mean_difference": -0.00333, "mean_absolute_difference_as_percent_of_the_mean_size": 3.4, "mean_absolute_difference_in_changes_between_members_as_percent_of_their_mean_size": 36.4}, "ωB97M-V against r²SCAN+rVV10": {"on_each_member's_sign": {"agree": 3, "disagree": 0}, "on_each_pair's_order": {"agree": 2, "disagree": 0, "too_close_to_tell": 1}, "mean_difference": -0.05, "mean_absolute_difference_as_percent_of_the_mean_size": 10.1, "mean_absolute_difference_in_changes_between_members_as_percent_of_their_mean_size": 27.3}, "vdW-DF2 against r²SCAN+rVV10": {"on_each_member's_sign": {"agree": 2, "disagree": 0}, "on_each_pair's_order": {"agree": 0, "disagree": 0, "too_close_to_tell": 1}, "mean_difference": 0.045, "mean_absolute_difference_as_percent_of_the_mean_size": 9.4, "mean_absolute_difference_in_changes_between_members_as_percent_of_their_mean_size": null}}}]}